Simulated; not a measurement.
{"film": "amorphous InGaZnO₄", "defect": "one added O", "series": "Added O atoms in amorphous InGaZnO₄, from site to site", "method": "Plane-wave PAW DFT in our DFT code, at the one k-point (¼, ¼, ¼) and at the film's own fixed lattice. r²SCAN found the structures, with the middle of a smooth cutoff at 330 eV in the searches and then at 540 eV. HSE06, DD-PBE0 and HISS are single points at those structures, at 510 eV. DD-PBE0 has 1/ε∞ = 0.276 of exact exchange, by the film's calculated ε∞, and HISS is a double range-separated hybrid. An even number of electrons was relaxed without spin, and then tested for a lower magnetic state in r²SCAN, but in the hybrids only at a peroxide's saddles with a narrow gap. \"HSE06, relaxed\" is no single point, but has each structure converged again in HSE06. At each charge DFT relaxed starting structures about the site. Where a first round of those gave a form of the wanted sort, with an even number of electrons, a learned potential proposed more. The lowest form of that sort was taken, which needn't be the lowest in the cell. Where hops were searched, it then settled, step by step, into any lower minimum that it reaches with its charge kept, either over less than 0.2 eV or, if that minimum is no hop away, by a way no higher than its lowest hop. The film wasn't annealed about it. At −2 the added O is an oxide ion like the rest, and is taken to be the one that is left over when all O are matched to the perfect film's sites by the least movement. At 0 two O are bonded, as a peroxide. The first starts lay within about 3.5 Å of the chosen O, and were followed wherever they relaxed to. The charge −1, which has one hole within 4.2 Å of the added O, was searched from their forms. A single hole counts as trapped if two atoms have at least 0.45 of its spin in r²SCAN, by Hirshfeld's moments. r²SCAN tends to spread a hole, and to distort the film too little about it. It may find none where a hybrid would, and the hybrids' single points may bind one too weakly. That, or a missed form, would make the correlation energy U too low. So a hole was also relaxed in HSE06 directly, with the metals pushed back from one O near the defect, and the spin set there. It began from r²SCAN's lowest minimum, or from the form with no hole, and r²SCAN's starts may include its result. In \"HSE06, relaxed\", levels and comparisons between sites take the lower of the two forms, unless that hole went over 4.2 Å away. Where it's over 0.1 eV the lower, those comparisons leave out the other methods' values that involve this charge, as a film's means always do. They leave out those values in every method where HSE06's hole didn't stay at the defect, and r²SCAN's lies over 0.2 eV above one that spread or went elsewhere. A hop moves the defect by over 1.5 Å, or changes which anions are bonded to each other. It keeps its charge all the way, and in r²SCAN has a barrier back of at least 0.15 eV. Ways on which the charge leaves for a band weren't aimed at, and don't count. An oxide ion often moves by pushing on the next, so any O within 3 Å of it may make that move. But where the spare's own place moves no more than 1.5 Å, it's called a rearrangement, and isn't ranked among the ion's hops. A peroxide's paths were searched without spin, so a lower one on which its two holes part would be missed. A hop's barrier is r²SCAN's highest saddle over the start, with no zero-point energy or correction for images. Where it has several, those within 0.1 eV of that one were tested too, and some lower ones, as where its prefactor is large. So was every saddle at which a peroxide's bond is over 1.6 Å long, or shared with a third O, as the hybrids raise those. Its rate adds the waiting time over any of them that lengthens the wait by a quarter or more in some method. An untested one may still be the slowest. A rate is along that one way, and counts no time in any minimum but the start. A hop's end may fall further. A single hop may be undone, so these aren't the activation energies of diffusion. Climbing-image nudged elastic bands (NEBs) ran towards the likeliest neighbouring minima. A saddle was sought at each hump, and any that converged was relaxed down both sides, until saddles, or NEBs with no hump, joined the two ends, or a few rounds had run. The lowest hops found are given, with each sort of end in turn. Rates are from harmonic transition-state theory with quantum modes and no thermal expansion, times Skodje and Truhlar's tunnelling factor for a parabolic barrier. A prefactor is one saddle's rate divided by exp(−barrier/kT), so it includes the zero-point energy, which the barrier leaves out. Every method's rate has r²SCAN's prefactor, in which any other mode within 15 cm⁻¹ of zero counts as 15. The modes are the whole cell's, at the lower cutoff. Structures and charges are r²SCAN's. A way that was still unjoined after a few rounds of NEBs was dropped, unless those put it under every joined hop, in which case more were run. In, Ga and Zn count as bonded to O, F or N within 2.65, 2.35 and 2.5 Å, and to Cl within 0.35 more. Two anions are bonded within 2.1 Å, or 2.3 with Cl. A metal's count of O leaves out an added O₂. Its bond to O is broken or made if it passes that length by 0.15 Å on both sides.", "film's_making": "The film is modelled by 8 cubic, periodic and stoichiometric cells of 168 atoms, with no surface and no hydrogen of their own. A learned potential cooled each from a melt, at 10 K/ps from 1,900 to 700 K, at no pressure. r²SCAN relaxed the cells to zero pressure, though a cube keeps a shear stress of about 1 GPa, and aged them: it put a vacancy (neutral, and +2) or a proton at each O, or a hydride beside each metal atom, relaxed, undid that and relaxed again, and kept any form that was over 0.04 eV lower with no O–O or metal–metal bond. A wider search can still find lower ones. A sputtered or ALD film isn't made so, and its structure may differ.", "known_errors": "At 14 sites of seven such defects in two compositions, r²SCAN's search was repeated with about twice the starts and paths. Two, of F and Cl in an O's place, found lower starts and hadn't ended. Of the others' 14 lowest barriers, eight stayed within 0.05 eV, and six fell, by 3 to 23%, so a lower hop is often missed. Converged again in cells four times as large, in r²SCAN at the lower cutoff, 13 barriers moved by 0.06 eV (root mean square; 4% of their mean), and one of them by about 20%. Another, which moves 26 atoms, didn't converge there. At the same structures, 94 r²SCAN barriers, none of them O₂'s, differed in VASP by 0.05 eV (root mean square; 4% of their mean), and the oxide ion's by 9%. Against the RPA at the same structures, 131 barriers of F, Cl, N₂ and the oxide ion differed by 8% in r²SCAN, 4% in HSE06, 5% in DD-PBE0 and 14% in HISS (root mean squares, over their mean of 1.3 eV). But 31 of a peroxide were on average 5% under the RPA's in r²SCAN, and 28% over it in HSE06, 33% in DD-PBE0 and 55% in HISS. These defects' prefactors weren't tested, and nor was the harmonic approximation.", "lab_check": "We know of no measured barrier or rate that is surely this defect's, so these values are unchecked.", "cell": {"atoms": "In24 Ga24 Zn24 O96", "side_Å": 12.93, "film's_density_g/cm³": 5.84}, "site": "cell 2, site 83, an O that was chosen at random, apart from its cell's others", "charges": [{"charge": "−2", "start": {"it_is": "an oxide ion", "its_anions": [{"atom": "O", "its_metals_(and_how_many_O_each_has)": "Ga at 1.88 Å (5 O), Ga at 1.88 Å (6 O), In at 2.08 Å (6 O)", "Bader_charge_e": -1.31}]}, "other_charges'_lowest_forms,_with_electrons_at_the_conduction_edge": {"0": {"away_Å": 5.9, "over_this_start,_with_that_move_but_no_barrier_eV": {"r²SCAN": 2.04, "HSE06": 2.35, "DD-PBE0": 3.15, "HISS": 3.08, "HSE06, relaxed": 2.43}}, "−1": {"away_Å": 0.1, "over_this_start,_with_that_move_but_no_barrier_eV": {"r²SCAN": 1.33, "HSE06": 1.76, "DD-PBE0": 2.18, "HISS": 2.26, "HSE06, relaxed": 1.79}}}, "search": "43 relaxations at neighbouring places, 22 NEBs and 27 saddles, some of which may be the same, with some steps of its lowest way taken from another search in this cell, whose relaxations and NEBs aren't in these counts", "hops": [{"hop": "the spare oxide ion moves on", "the_spare's_place_moves,_whichever_O_takes_it,_by_Å": 4.92, "saddles_on_the_way": 2, "film's_change": {"furthest_move": "O by 2.07 Å", "move_over_0.5_Å": "5 O, 2 Ga and 1 In", "bonds_broken": "1 In–O and 4 Ga–O", "bonds_made": "3 In–O and 3 Ga–O"}, "saddle": {"its_unstable_mode_moves_most": "O", "moving_O's_metals": "Ga at 1.86 Å (4 O), Zn at 1.95 Å (4 O), Zn at 2.07 Å (4 O)", "atoms_within_3.5_Å_of_the_moving_O_xyz": "O 0.00 0.00 0.00; Ga -0.21 1.64 0.86; Zn 1.58 -0.29 -1.10; Zn -1.75 -1.09 0.17; Ga 1.40 -0.35 2.17; O -0.04 0.83 2.51; O -0.73 -2.58 -0.65; O -1.93 2.22 0.49; O 3.02 0.40 -0.03; O 1.27 2.74 1.06; O 2.10 -1.97 1.60; O 1.86 0.96 -2.57; O -2.42 -1.32 2.00; O 0.02 3.15 -1.35", "imaginary_wavenumber_cm⁻¹": 92}, "end": {"it_is": "an oxide ion", "its_anions": [{"atom": "O", "its_metals_(and_how_many_O_each_has)": "Ga at 1.83 Å (4 O), Zn at 2.01 Å (4 O), In at 2.31 Å (7 O), In at 2.43 Å (6 O)", "Bader_charge_e": -1.33}]}, "end_over_the_start_eV": {"r²SCAN": 0.35, "HSE06": 0.54, "DD-PBE0": 0.57, "HISS": 0.69, "HSE06, relaxed": 0.55}, "barrier_eV": {"r²SCAN": 0.7, "HSE06": 0.79, "DD-PBE0": 0.8, "HISS": 0.82, "HSE06, relaxed": 0.79}, "barrier's_range_across_methods": {"eV": 0.12, "percent_of_their_mean": 15}, "zero-point_change_eV": -0.03, "other_saddles_that_slow_it": [{"over_r²SCAN's_highest_eV": {"r²SCAN": -0.02, "HSE06": -0.08, "DD-PBE0": -0.09, "HISS": -0.09}, "imaginary_wavenumber_cm⁻¹": 79, "zero-point_change_eV": -0.02, "prefactor_THz": {"100 °C": 5.4, "250 °C": 5.3, "400 °C": 5.3}}], "rates": {"100 °C": {"prefactor_THz": 9.4, "log10_of_the_rate_per_second": {"r²SCAN": 3.2, "HSE06": 2.3, "DD-PBE0": 2.1, "HISS": 1.8, "HSE06, relaxed": 2.2}, "range_in_decades": 1.4}, "250 °C": {"prefactor_THz": 9.1, "log10_of_the_rate_per_second": {"r²SCAN": 5.9, "HSE06": 5.3, "DD-PBE0": 5.2, "HISS": 4.9, "HSE06, relaxed": 5.2}, "range_in_decades": 0.9}, "400 °C": {"prefactor_THz": 9.0, "log10_of_the_rate_per_second": {"r²SCAN": 7.4, "HSE06": 6.9, "DD-PBE0": 6.8, "HISS": 6.7, "HSE06, relaxed": 6.9}, "range_in_decades": 0.7}}, "notes": ["Its rates count the other saddle given too, while the barrier and the prefactor beside them are those of r²SCAN's highest alone. A height over it is from single points at both saddles, as the search left them, with spin tested only at a narrow gap. Relaxed HSE06 takes HSE06's."]}, {"hop": "the spare oxide ion moves on", "the_spare's_place_moves,_whichever_O_takes_it,_by_Å": 2.38, "saddles_on_the_way": 1, "film's_change": {"furthest_move": "O by 2.38 Å", "move_over_0.5_Å": "4 O and 2 Zn", "bonds_broken": "1 In–O, 4 Ga–O and 3 Zn–O", "bonds_made": "3 In–O, 2 Ga–O and 3 Zn–O"}, "saddle": {"its_unstable_mode_moves_most": "O", "moving_O's_metals": "Ga at 1.84 Å (5 O), Ga at 2.09 Å (5 O), Ga at 2.26 Å (5 O)", "atoms_within_3.5_Å_of_the_moving_O_xyz": "O 0.00 0.00 0.00; Ga 0.83 -0.17 1.63; Ga 0.92 -1.74 -0.71; Ga 0.23 2.24 -0.18; O 2.35 -0.94 0.30; O -0.46 1.86 -1.83; O -2.57 0.40 0.53; O 1.95 1.77 0.37; O -0.38 -2.69 0.21; In -2.20 -1.63 -0.14; Zn -2.21 1.14 -1.29; O -0.64 0.32 2.84; O 0.34 -1.64 -2.50; Ga 2.91 0.54 -0.88; O -2.49 -0.56 -2.01; O 1.02 -1.82 2.51; O -1.03 2.94 1.05", "imaginary_wavenumber_cm⁻¹": 108}, "end": {"it_is": "an oxide ion", "its_anions": [{"atom": "O", "its_metals_(and_how_many_O_each_has)": "Ga at 1.77 Å (4 O), Ga at 1.87 Å (5 O), In at 2.13 Å (7 O)", "Bader_charge_e": -1.32}]}, "end_over_the_start_eV": {"r²SCAN": 0.34, "HSE06": 0.34, "DD-PBE0": 0.33, "HISS": 0.3, "HSE06, relaxed": 0.34}, "barrier_eV": {"r²SCAN": 1.06, "HSE06": 1.02, "DD-PBE0": 1.02, "HISS": 1.03, "HSE06, relaxed": 1.03}, "barrier's_range_across_methods": {"eV": 0.04, "percent_of_their_mean": 4}, "zero-point_change_eV": 0.03, "rates": {"100 °C": {"prefactor_THz": 0.55, "log10_of_the_rate_per_second": {"r²SCAN": -2.6, "HSE06": -2.0, "DD-PBE0": -2.0, "HISS": -2.2, "HSE06, relaxed": -2.1}, "range_in_decades": 0.6}, "250 °C": {"prefactor_THz": 0.64, "log10_of_the_rate_per_second": {"r²SCAN": 1.6, "HSE06": 2.0, "DD-PBE0": 2.0, "HISS": 1.9, "HSE06, relaxed": 1.9}, "range_in_decades": 0.4}, "400 °C": {"prefactor_THz": 0.68, "log10_of_the_rate_per_second": {"r²SCAN": 3.9, "HSE06": 4.2, "DD-PBE0": 4.2, "HISS": 4.1, "HSE06, relaxed": 4.1}, "range_in_decades": 0.3}}}], "barriers_of_the_other_hops_that_were_found,_in_r²SCAN_at_the_lower_cutoff_eV": [1.12, 1.13, 1.21, 2.53], "notes": ["While its hops were searched, it settled 0.12 eV under the first search's lowest form, in r²SCAN, and they start from there."]}, {"charge": "0", "start": {"it_is": "a peroxide ion", "bonds": ["O–O at 1.497 Å"], "its_anions": [{"atom": "O", "its_metals_(and_how_many_O_each_has)": "Ga at 1.94 Å (4 O), Ga at 2.32 Å (5 O)", "Bader_charge_e": -0.7}, {"atom": "O", "its_metals_(and_how_many_O_each_has)": "Ga at 1.89 Å (4 O), Zn at 2.27 Å (5 O), Zn at 2.36 Å (5 O)", "Bader_charge_e": -0.73}]}, "other_charges'_lowest_forms,_with_electrons_at_the_conduction_edge": {"−1": {"away_Å": 5.9, "over_this_start,_with_that_move_but_no_barrier_eV": {"r²SCAN": -0.71, "HSE06": -0.59, "DD-PBE0": -0.96, "HISS": -0.82, "HSE06, relaxed": -0.64}}, "−2": {"away_Å": 5.9, "over_this_start,_with_that_move_but_no_barrier_eV": {"r²SCAN": -2.04, "HSE06": -2.35, "DD-PBE0": -3.15, "HISS": -3.08, "HSE06, relaxed": -2.43}}}, "search": "36 relaxations at neighbouring places, 20 NEBs and 21 saddles, some of which may be the same", "hops": [{"hop": "the O–O bond passes to another pair of O", "saddles_on_the_way": 1, "film's_change": {"furthest_move": "O by 2.33 Å", "move_over_0.5_Å": "3 O", "bonds_broken": "1 Ga–O and 3 Zn–O", "bonds_made": "1 Ga–O and 1 Zn–O"}, "saddle": {"its_unstable_mode_moves_most": "O", "bonds": ["O–O at 1.931 Å", "O–O at 1.878 Å"], "its_anions": [{"atom": "O", "its_metals_(and_how_many_O_each_has)": "Ga at 1.83 Å (4 O), In at 2.13 Å (6 O)", "Bader_charge_e": -1.06}, {"atom": "O", "its_metals_(and_how_many_O_each_has)": "Ga at 1.83 Å (4 O), Ga at 1.90 Å (4 O)", "Bader_charge_e": -1.04}, {"atom": "O", "its_metals_(and_how_many_O_each_has)": "Zn at 1.98 Å (4 O), Zn at 1.99 Å (4 O)", "Bader_charge_e": -0.62}], "moving_O's_metals": "Zn at 1.98 Å (4 O), Zn at 1.99 Å (4 O)", "atoms_within_3.5_Å_of_the_moving_O_xyz": "O 0.00 0.00 0.00; O 0.02 0.84 -1.68; O -0.01 -0.75 1.78; Zn -1.63 0.86 0.73; Zn 1.98 -0.01 -0.19; O 2.10 1.68 0.65; O -2.71 -0.69 0.36; Ga -0.11 -0.60 -2.80; O -0.44 -2.17 -1.92; O -1.60 2.65 -0.19; O -0.88 1.96 2.25; Ga -0.03 0.53 3.09; Ga -1.29 2.19 -1.94; O 2.48 -1.40 -1.52; In -1.76 -2.72 -0.35; In 1.29 -2.42 1.96; O 2.94 -1.40 1.04", "imaginary_wavenumber_cm⁻¹": 354}, "end": {"it_is": "a peroxide ion", "bonds": ["O–O at 1.474 Å"], "its_anions": [{"atom": "O", "its_metals_(and_how_many_O_each_has)": "Ga at 1.87 Å (4 O), In at 2.15 Å (6 O)", "Bader_charge_e": -0.74}, {"atom": "O", "its_metals_(and_how_many_O_each_has)": "Zn at 2.00 Å (5 O), Zn at 2.02 Å (4 O)", "Bader_charge_e": -0.68}]}, "end_over_the_start_eV": {"r²SCAN": 0.16, "HSE06": 0.16, "DD-PBE0": 0.15, "HISS": 0.11, "HSE06, relaxed": 0.15}, "barrier_eV": {"r²SCAN": 0.99, "HSE06": 1.4, "DD-PBE0": 1.47, "HISS": 1.74, "HSE06, relaxed": 1.4}, "barrier's_range_across_methods": {"eV": 0.75, "percent_of_their_mean": 54}, "zero-point_change_eV": -0.05, "rates": {"100 °C": {"prefactor_THz": 8.3, "log10_of_the_rate_per_second": {"r²SCAN": -0.4, "HSE06": -6.0, "DD-PBE0": -6.9, "HISS": -10.5, "HSE06, relaxed": -6.0}, "range_in_decades": 10.2}, "250 °C": {"prefactor_THz": 6.4, "log10_of_the_rate_per_second": {"r²SCAN": 3.3, "HSE06": -0.7, "DD-PBE0": -1.4, "HISS": -3.9, "HSE06, relaxed": -0.7}, "range_in_decades": 7.3}, "400 °C": {"prefactor_THz": 5.7, "log10_of_the_rate_per_second": {"r²SCAN": 5.4, "HSE06": 2.3, "DD-PBE0": 1.7, "HISS": -0.3, "HSE06, relaxed": 2.3}, "range_in_decades": 5.6}}}], "barriers_of_the_other_hops_that_were_found,_in_r²SCAN_at_the_lower_cutoff_eV": [1.17, 1.18, 1.24, 1.25, 1.4], "notes": ["r²SCAN's search also met a minimum 0.40 eV under the start, with the defect 2.6 Å away and 3 of the atoms moved by over 0.5 Å.", "In r²SCAN, HSE06, DD-PBE0, HISS and relaxed HSE06, another charge's lowest form lies under the top of every hop that was found, so it may sooner change its charge in a film that has free electrons. Doing so in place may take more."]}], "note_on_the_runs": "A run of rough relaxations has up to four, with the time of all and the steps of the longest.", "run_times": ["rough r²SCAN relaxations of a search, in our DFT code, 21 runs (169 atoms): 315 to 2,999 s each on 4 vCPUs (AMD EPYC, Intel Xeon).", "rough r²SCAN bands, with their saddles and descents, in our DFT code, 42 runs (169 atoms): 272 to 6,160 s each on 4 vCPUs (AMD EPYC, Intel Xeon).", "r²SCAN saddle search and single point, in our DFT code, 3 runs (169 atoms): 178 to 651 s each on 8 vCPUs (AMD EPYC, Intel Xeon).", "single points in HSE06, DD-PBE0, HISS, with the search for lower states, in our DFT code, 6 runs (169 atoms): 38 to 56 s each on one H100.", "HSE06 saddle search and single point, in our DFT code, 3 runs (169 atoms): 30 to 43 s each on one H100.", "r²SCAN relaxation and single point, in our DFT code, 3 runs (169 atoms): 551 to 590 s each on 8 vCPUs (Intel Xeon).", "HSE06 relaxation and single point, in our DFT code, 3 runs (169 atoms): 22 to 26 s each on one H100.", "the whole cell's rough r²SCAN force constants, by finite differences, in our DFT code, 6 runs (169 atoms): 180 to 216 s each on one H100.", "single points in r²SCAN, HSE06, DD-PBE0, HISS, with the search for lower states, in our DFT code, 2 runs (169 atoms): 39 to 44 s each on one H100."]}